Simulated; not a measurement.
{"title": "Ga dissolved in NbB₂", "series": ["Ga in conducting borides, oxides and phosphides, between the sites", "Ga in conducting borides, oxides and phosphides, on a metal's site", "Ga in conducting borides, oxides and phosphides, on a non-metal's site", "Guests in NbB₂, between the sites", "Guests in NbB₂, on the B site", "Guests in NbB₂, on the Nb site"], "method": "Plane-wave PAW DFT in our DFT code, in a neutral periodic cell of the ideal crystal, of fixed size, at 0 K, with no zero-point energy or spin–orbit coupling. The learned potential PET-OMat-S 1.0 proposed starting structures, and gives none of the values. r²SCAN relaxed them with quicker settings: a 2×2×2 k-mesh, a smearing of 0.2 eV, coarser grids, larger cores for a host's late metals, and plane waves that fade out around 390 eV. r²SCAN's energies are single points at those structures, on a 6×6×5 mesh (interpolated from a coarser one) with that cutoff at 390 eV and a search for lower electronic and magnetic states, and are extrapolated from a smearing of 0.1 eV to none. PBEsol, RPBE and optB86b-vdW gave single points on the coarse mesh, with spin only where r²SCAN has moments and with those structures stretched to each one's own lattice, and take r²SCAN's correction for the mesh.", "definitions": "A solution energy is that of putting one guest atom in the crystal, and is positive where that costs energy. The guest comes from orthorhombic (α) Ga. A removed host atom joins its own pure element (body-centred cubic Nb; α-rhombohedral B), so energies for different sites aren't for one equilibrium. A relaxation volume is by how much the defect would swell the crystal at a fixed shape (which the bulk modulus also assumes), from the cell's pressure. The strain energy is roughly what that swelling would take off the solution energy, and hasn't been taken off.", "known_errors": "These solution energies haven't been checked against measurements. In tests, a final mesh 1.6 times as dense moved 9 solution energies by 0.03 eV on average (0.9% of their size, and 0.06 eV at most). Cells of twice the size moved 15 solution energies by 0.05 eV on average (1.4% of their size, and 0.19 eV at most). VASP in our DFT code's place moved 9 solution energies by 0.01 eV on average (0.3% of their size, and 0.03 eV at most).", "host": {"name": "NbB₂", "structure": "AlB₂ type", "space_group": "P6/mmm (191)", "r²SCAN lattice constants, Å": [3.102, 3.102, 3.324], "r²SCAN bulk modulus, GPa": 297, "supercell": "192 sites, at least 12.41 Å from their images", "formation energy, eV per atom": {"r²SCAN": -0.75, "PBEsol": -0.79, "RPBE": -0.71, "optB86b-vdW": -0.74}, "r²SCAN mean Bader charges, e": {"Nb": 1.42, "B": -0.71}}, "sites": {"on the Nb site": {"solution energy, eV": {"against pure Nb": {"r²SCAN": 4.44, "PBEsol": 4.38, "RPBE": 4.24, "optB86b-vdW": 4.3}}, "agreement": "r²SCAN, PBEsol, RPBE and optB86b-vdW put it from 4.24 to 4.44 eV, a spread of 5% of r²SCAN's value.", "in r²SCAN": {"guest's nearest atoms' distances, Å": {"B": [2.44, 2.44, 2.44, 2.44, 2.44, 2.44, 2.44, 2.44, 2.44, 2.44, 2.44, 2.44], "Nb": [3.1, 3.1, 3.1, 3.1, 3.1, 3.1]}, "guest's Bader charge, e": 1.18, "guest's Bader volume, Å³": 9.4, "guest's moment, μB": 0.0, "relaxation volume, Å³": -0.3, "those distances in the perfect crystal, Å": {"B": [2.44, 2.44, 2.44, 2.44, 2.44, 2.44, 2.44, 2.44, 2.44, 2.44, 2.44, 2.44], "Nb": [3.1, 3.1, 3.1, 3.1, 3.1, 3.1]}, "guest's distance from the site, Å": 0.0, "largest move of a host atom, Å": 0.06, "strain energy of the fixed cell, eV": 0.0, "atoms around the guest (x y z from it, Å)": "B 0.00 -1.77 1.67; B 0.00 -1.77 -1.67; B 0.00 1.77 1.67; B 0.00 1.77 -1.67; B -1.54 -0.89 1.67; B -1.54 -0.89 -1.67; B -1.54 0.89 1.67; B -1.54 0.89 -1.67; B 1.54 -0.89 1.67; B 1.54 -0.89 -1.67; B 1.54 0.89 1.67; B 1.54 0.89 -1.67; Nb -3.10 0.00 0.00; Nb -1.55 -2.68 0.00; Nb 3.10 0.00 0.00; Nb -1.55 2.68 0.00; Nb 1.55 -2.68 0.00; Nb 1.55 2.68 0.00; Nb 0.00 0.00 3.38; Nb 0.00 0.00 -3.38"}}, "on the B site": {"solution energy, eV": {"against pure B": {"r²SCAN": 3.5, "PBEsol": 3.56, "RPBE": 3.65, "optB86b-vdW": 3.56}}, "agreement": "r²SCAN, PBEsol, RPBE and optB86b-vdW put it from 3.50 to 3.65 eV, a spread of 4% of r²SCAN's value.", "in r²SCAN": {"guest's nearest atoms' distances, Å": {"B": [1.98, 1.98, 1.98], "Nb": [2.56, 2.56, 2.56, 2.56, 2.56, 2.56]}, "guest's Bader charge, e": -0.34, "guest's Bader volume, Å³": 11.6, "guest's moment, μB": 0.0, "relaxation volume, Å³": 10.8, "those distances in the perfect crystal, Å": {"B": [1.79, 1.79, 1.79]}, "guest's distance from the site, Å": 0.0, "largest move of a host atom, Å": 0.19, "strain energy of the fixed cell, eV": 0.06, "atoms around the guest (x y z from it, Å)": "B 1.72 0.99 0.00; B -1.72 0.99 0.00; B 0.00 -1.98 0.00; Nb -1.62 -0.93 1.75; Nb -1.62 -0.93 -1.75; Nb 1.62 -0.94 1.75; Nb 1.62 -0.93 -1.75; Nb 0.00 1.87 1.75; Nb 0.00 1.87 -1.75; B 1.57 -2.72 0.00; B -1.57 -2.72 0.00; B 3.14 0.00 0.00; B -3.14 0.00 0.00; B 1.57 2.72 0.00; B -1.57 2.72 0.00; B 0.00 0.00 3.32; B 0.00 0.00 -3.32"}}, "added, as an interstitial": {"solution energy, eV": {"r²SCAN": 8.21, "PBEsol": 8.35, "RPBE": 8.17, "optB86b-vdW": 8.16}, "agreement": "r²SCAN, PBEsol, RPBE and optB86b-vdW put it from 8.16 to 8.35 eV, a spread of 2% of r²SCAN's value.", "in r²SCAN": {"form": "The guest is on a site of B, 0.05 Å from its centre. Empty or shared site: B (1.7 Å from the guest). An atom of B (2.0 Å from the guest) lies off the sites, 1.56 Å from an atom of B. An atom of B (2.0 Å from the guest) lies off the sites, 1.56 Å from an atom of B.", "guest's nearest atoms' distances, Å": {"B": [1.99, 1.99, 2.04, 2.04]}, "guest's moment, μB": 0.0, "relaxation volume, Å³": 21.3, "atoms around the guest (x y z from it, Å)": "B 1.70 1.03 0.00; B -1.70 1.03 0.00; B 0.00 -1.88 0.78; B 0.00 -1.88 -0.78; Nb 0.00 1.93 -1.74; Nb 0.00 1.93 1.74; Nb 1.64 -0.84 -1.89; Nb -1.64 -0.84 -1.89; Nb -1.64 -0.84 1.89; Nb 1.64 -0.84 1.89; B -1.44 -2.59 0.00; B 1.44 -2.59 0.00; B 3.12 0.05 0.00; B -3.12 0.05 0.00; B 1.57 2.76 0.00; B -1.57 2.76 0.00; B 0.00 0.07 -3.37; B 0.00 0.07 3.37", "strain energy of the fixed cell, eV": 0.24}}}, "notes_on_the_results": {"doubts": ["In r²SCAN this ideal crystal would gain by forming vacancies at any chemical potentials, so a real one probably differs from it, and nothing is given for an equilibrium."]}, "run_times": ["r²SCAN relaxation of the perfect supercell, in our DFT code (192 atoms): 84 s on 16 vCPUs (AMD EPYC).", "r²SCAN single points at the full cutoff, on the fine mesh with a search for lower electronic states, and on the coarse mesh, in our DFT code (192 atoms): 821 s on 16 vCPUs (AMD EPYC).", "single points in PBEsol, RPBE, optB86b-vdW, in our DFT code (192 atoms): 158 s on 8 vCPUs (AMD EPYC).", "relaxations of a reference crystal or molecule in each functional, in our DFT code, 8 runs (1 to 36 atoms): 5 to 217 s each on 8 vCPUs (AMD EPYC, Intel Xeon).", "a search for single sites' forms with the learned potential PET-OMat-S 1.0, which only proposes structures, 2 runs (192 atoms): 69 to 101 s each on 4 vCPUs (AMD EPYC).", "r²SCAN relaxations of one site, in our DFT code, 2 runs (192 atoms): 166 to 171 s each on 8 vCPUs (AMD EPYC 9755).", "r²SCAN single points at the full cutoff, on the fine mesh with a search for lower electronic states, and on the coarse mesh, in our DFT code, 6 runs (192 to 193 atoms): 31 to 38 s each on one H100.", "single points in PBEsol, RPBE, optB86b-vdW, in our DFT code, 3 runs (192 to 193 atoms): 11 to 27 s each on one H100.", "a search for forms and paths with the learned potential PET-OMat-S 1.0, which only proposes structures (193 atoms): 2,721 s on 8 vCPUs (AMD EPYC).", "a stretch of the search for the lowest path, which is many r²SCAN relaxations and elastic bands, in our DFT code, 2 runs (193 atoms): 679 to 1,585 s each on one H100.", "a search for forms and paths with the learned potential PET-MAD-S 1.6, which only proposes structures (193 atoms): 6,951 s on 8 vCPUs (AMD EPYC)."]}